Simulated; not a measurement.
{"material": "I4/mmm NbGa₃(112) on P-3m1 Bi₄GeTe₇(0001)", "family": "metals on semiconductors and insulators", "design": {"substrate": "Bi4GeTe7", "film": "NbGa3", "fit": 1}, "method": "Our DFT code. r²SCAN+rVV10 with PAW at 480 eV and a dipole correction, on two stoichiometric slabs that meet at one interface, in vacuum. A metal's slab is about 12 Å thick, and another's about 18 to 22 Å, or less in the densest crystals. The learned potential PET-MAD, with D3, thins the strained film, relaxes each slab's far face, and searches the placings of a few stored endings. It moves a magnetic metal, and some other magnets, only as a whole, and those thin as a usual metal does. For up to three pairs of endings, DFT then relaxes up to 6 Å on each side of the interface, with the rest of the film rigid, and the same atoms of each slab alone. The values are those of the pair with the highest work of separation less the cost of its two cuts, which is the potential's less what the bare slabs gain in DFT. Band edges are the unstrained bulk crystals' in HSE06, plus spin–orbit shifts from r²SCAN in VASP where an element is as heavy as Cu (in a magnet, only with Se, Br, Te or I). They are lined up by the atoms' potentials in each slab's middle, and followed to the interface along any field there. Where a metal's carriers enter r²SCAN's own bands, they are read just behind the relaxed atoms. The crystals were relaxed once beforehand in VASP's r²SCAN+rVV10, and PET-MAD ranked their faces.", "check_against_measurements": {"summary": "The barriers were compared with published measurements on 249 pairs, whatever face was measured and with a pair's two barriers related by its measured gap, and were 0.45 eV off for electrons and 0.53 for holes (root mean square), with the largest misses on wide gaps. Their differences between two substrates under one metal beat predicting none, though for electrons only narrowly without the gaps of over 5 eV, but those between two metals on one substrate didn't: they were 0.44 eV off against 0.38, though 70% of those measured at 0.2 eV or more had the right sign. The works were compared with those of 62 pairs, mostly from liquid drops on ceramics or glass and then raised by 28% (the median by which the solid metals' calculated surface energies exceed their liquids' measured surface tensions), and were 0.76 J/m² too high on average, most of all on nitrides, SiC and diamond, and their differences were worse than predicting none (1.04 against 0.54 J/m²). The dipole is unchecked. Where two metals' barriers were calculated to differ by 0.65 eV or more, the measured difference was typically a third of that, so a ranking of metals is the calculation's, and may not hold in real contacts. The 25 electron barriers that were calculated at 0.6 eV or less, with 1.5 eV or more for holes, were 0.5 eV too low on average. About a fifth of the library was added after this comparison: most of its magnets, ordered alloys and semimetals, every crystal of over 24 atoms, and those with Pr, Nd or a noble gas. Eleven electron barriers with those metals, seven of them Cr's, were then 0.77 eV off, or 0.43 without Cr on BN, which was 2.2 eV too low. Three more were stopped unfinished.", "properties": {"electron barrier": {"bar": "missed, with an error in a change of substrate of 0.63 eV, against a bar of 0.40 and 1.31 for predicting no change", "least_change_taken_as_resolved": "0.65 eV"}, "hole barrier": {"bar": "missed, with an error in a change of substrate of 0.80 eV, against a bar of 0.40 and 1.71 for predicting no change", "least_change_taken_as_resolved": "0.8 eV"}}, "failed": {"a barrier's change between two metals on one substrate": "an error of 0.44 eV, against a bar of 0.40 and 0.38 for predicting no change", "work of separation": "an error in a change of 1.04 J/m², against a bar of 0.45 and 0.54 for predicting no change"}}, "known_limit": "Against measurements of liquid metals on crystals with a gap, this method's works of separation did worse than predicting no change. They are those of ideal, clean faces, and can be many times the measured ones, above all on diamond, SiC and nitrides.", "no_result": "The band edges of bulk Bi₄GeTe₇ couldn't be calculated, so no DFT was run on the interface. The electrons did not reach self-consistency.", "run_times": ["structure search with the learned potential PET-MAD and D3 (132 atoms): 223 s on 16 vCPUs (AMD EPYC).", "r²SCAN+rVV10 potentials and edges of a bulk crystal in our DFT code (12 atoms): 7 s on 16 vCPUs (AMD EPYC).", "HSE06 band edges of a bulk crystal in our DFT code (12 atoms): 29 s on 16 vCPUs (AMD EPYC).", "a step, with no result: 416 s on 16 vCPUs (AMD EPYC)."]}